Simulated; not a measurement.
{"formula": "Li5NAt2", "space_group": "Immm", "property": "relaxed structure and formation energy", "method": {"name": "r²SCAN", "program": "our DFT code", "known_error": "On compounds other than oxides and halides in our tests, it missed measured formation enthalpies by 0.06 eV per atom and volumes by 1.6% on average."}, "notes": ["A learned potential took the relaxation's first steps, and DFT finished it. No distortion of lower symmetry was looked for, except any that an order of spins or orbitals brings, so the crystal may be unstable against one.", "The values with spin–orbit coupling rest on a further run, with no atom moved. All the others leave it out. In our tests on six compounds, our DFT code and VASP differed by 0.01 eV per atom on average in the coupling's effect on the formation energy.", "The hull is built from a list of measured and predicted phases of these elements, in the same method. Most of those were relaxed by a learned potential and then loosely by DFT, which in a few left the potential's cell as it was.", "A label such as Li1 counts that element's sites, in the structure's order.", "The formation energy is relative to bcc Li, N₂ molecules and solid At₂ (a calculated form, as the solid has never been made).", "Rough estimates, from structures that learned potentials relaxed, put some other structures of this formula higher, and DFT didn't calculate them.", "Nearly all the compounds of At from which the hull is built are copies of like elements' compounds, so a missing competing phase is likelier than usual.", "Spin–orbit coupling, left out unless a result names it, is strong in At. In our r²SCAN tests it raised four astatides' formation energies by 0.2 eV per At atom, lowered KAtF₄'s by as much, and narrowed the astatides' gaps by up to 0.9 eV.", "Astatine has no stable isotope, so this crystal is radioactive.", "The gap in r²SCAN is typically 20 to 30% too narrow, by our tests."], "values": {"formation_energy_eV_per_atom": -0.828, "energy_above_hull_meV_per_atom": 0, "band_gap_eV": 2.29, "gap_is_direct": false, "least_direct_gap_eV": 2.49, "density_g_per_cm3": 4.46, "volume_Å3_per_atom": 21.83, "magnetic_order": "none", "formation_energy_with_spin_orbit_eV_per_atom": -0.77, "band_gap_with_spin_orbit_eV": 2.22, "least_direct_gap_with_spin_orbit_eV": 2.25, "dimensions_of_bonding": 3, "is_polar": false, "nearest_neighbours_Å": {"Li–N": 1.91, "Li–At": 2.98}, "neighbours": {"Li1": "2 N at 2.07 Å (180° apart)", "Li2": "1 N at 1.91 Å, 4 Li (1 at 2.64, 1 at 2.76 and 2 at 2.82 Å) and 3 At (2 at 2.98 and 1 at 3.11 Å)", "N": "6 Li (4 at 1.91 and 2 at 2.07 Å)", "At": "6 Li (4 at 2.98 and 2 at 3.11 Å)"}, "lowest_mixture_of_other_formulas": [{"formula": "Li6NAt3", "space_group": "P2_1/c", "share_of_atoms": 0.75, "formation_energy_eV_per_atom": -0.895, "structure_is_by_analogy": true}, {"formula": "Li7N2At", "space_group": "R3m", "share_of_atoms": 0.25, "formation_energy_eV_per_atom": -0.613, "structure_is_by_analogy": true}], "energy_above_that_mixture_meV_per_atom": -4}, "structure": {"cell": {"a": 4.15, "b": 6.633, "c": 12.688}, "sites": [["Li", "2a", 0, 0, 0], ["Li", "8l", 0, 0.3013, 0.3911], ["N", "2b", 0, 0.5, 0.5], ["At", "4j", 0.5, 0, 0.3306]], "relaxed_in": "r²SCAN", "before_relaxation": {"source": "a guess, made by putting other elements into another crystal's structure, with its cell estimated from like compounds, by learned potentials and a fit to DFT's volumes", "space_group": "Immm", "cell": {"a": 4.196, "b": 6.563, "c": 12.724}, "sites": [["Li", "2a", 0, 0, 0], ["Li", "8l", 0, 0.3005, 0.3922], ["N", "2b", 0, 0.5, 0.5], ["At", "4j", 0.5, 0, 0.3306]]}}, "notes_on_the_results": {"notes": ["The relaxed crystal is itself among the listed phases, one built by analogy with a form of Li₅NBr₂.", "No moments survive from a start with parallel spins.", "The band gap is indirect, from a point near k = (0.44, 0, 0) to Γ. The least direct gap lies at Γ. Here k is in the reciprocal axes of the conventional cell."]}, "run_times": {"relaxation_and_ground_state": ["The learned potential PET-MAD, first guess at the structure, which DFT may not use (8 atoms): 19 s on 4 vCPUs (AMD EPYC).", "Our DFT code, r²SCAN single point, 3 runs (8 atoms): from 8 s (45 k-points) to 22 s (48 k-points, spin-polarised) on 4 vCPUs (Intel Xeon), summing to 41 s.", "Our DFT code, r²SCAN relaxation (8 atoms, 48 k-points, 11 steps): 59 s on 4 vCPUs (Intel Xeon).", "Our DFT code, r²SCAN single point with band energies, 2 runs (8 atoms, 48 k-points): 9 s (bands at 11 k-points) and 13 s (bands at 80 k-points) on 4 vCPUs (Intel Xeon).", "Our DFT code, r²SCAN+SOC single point with band energies (8 atoms, 45 k-points, bands at 10 k-points): 41 s on 4 vCPUs (Intel Xeon).", "Together these used 12 vCPU-minutes."]}}